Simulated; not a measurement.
{"series": "Pairs of a vacancy of Sb with a defect on a site of Ga in zinc-blende GaSb, at the charge 0", "what_changes": "the partner", "about": "These values are gathered from the members' own records, and the series may have further members that aren't given here. A pair of members is compared in the methods that have both. The methods disagree on it if two put it in opposite orders, each by more than any stated margin, and it's otherwise too close to tell if one is within that margin. Signs are counted likewise. A percentage is null where the mean size is within the margin. Agreement between methods doesn't show that they're right.", "quantities": [{"quantity": "the relaxation volume, in Å³", "methods_and_checks": ["Plane-wave PAW DFT, from supercells' stresses, with each method on its own lattice. Against measurements, and as a share of their mean size, HSE06 missed the volumes of 12 dopants in Si, Ge, GaAs and diamond by 20% on average, the pressure shifts of 16 levels in Si, Ge, GaAs and InP by 19%, and the traceless dipoles of 6 defects in Si and diamond by 26%, with every clear sign right. Most of those levels' shifts are largely the band's own. No other host was checked, and so no oxide or nitride."], "members": [{"member": "Be on a site of Ga", "HSE06": -25.2, "DD-r²SCAN": -25.1, "r²SCAN": -25.7}, {"member": "Zn on a site of Ga", "HSE06": -14.7, "DD-r²SCAN": -16.0, "r²SCAN": -16.5}, {"member": "a vacancy of Ga", "HSE06": 0.5, "DD-r²SCAN": 0.1, "r²SCAN": -0.5}], "agreement": {"margin": 0.7, "all methods": {"on_each_member's_sign": {"agree": 2, "disagree": 0, "too_close_to_tell": 1}, "on_each_pair's_order": {"agree": 3, "disagree": 0}}, "DD-r²SCAN against HSE06": {"on_each_member's_sign": {"agree": 2, "disagree": 0, "too_close_to_tell": 1}, "on_each_pair's_order": {"agree": 3, "disagree": 0}, "mean_difference": -0.533, "mean_absolute_difference_as_percent_of_the_mean_size": 4.5, "mean_absolute_difference_in_changes_between_members_as_percent_of_their_mean_size": 5.4}, "r²SCAN against HSE06": {"on_each_member's_sign": {"agree": 2, "disagree": 0, "too_close_to_tell": 1}, "on_each_pair's_order": {"agree": 3, "disagree": 0}, "mean_difference": -1.1, "mean_absolute_difference_as_percent_of_the_mean_size": 8.2, "mean_absolute_difference_in_changes_between_members_as_percent_of_their_mean_size": 5.1}}}]}